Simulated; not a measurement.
{"property": "how strain changes a point defect's energies", "host": "orthorhombic Si2N2O", "formula": "Si2N2O", "defect": "Al on a site of Si paired with O on a site of N", "symbol": "Al_Si–O_N", "method": "Plane-wave PAW DFT, in a supercell of 160 sites with one k-point away from Γ, Gaussian smearing of 0.01 eV and no symmetry, at 0 K and without vibrations, dispersion or spin–orbit coupling. Each charge starts from its own lowest site, structure and spin, which a search of many sites, rebonded shapes and random moves had found in r²SCAN and HSE06, without strain and with an older build. HSE06 relaxed the atoms to 0.005 eV/Å without strain, and to 0.01 at each strain of the series. DD-r²SCAN, r²SCAN and HSEsol each moved the atoms again, without strain. Each method has its own lattice and elastic constants, and its cutoff's middle is 510 eV in HSE06, 570 eV in DD-r²SCAN, 570 eV in r²SCAN and 570 eV in HSEsol. DD-r²SCAN is a dielectric-dependent global hybrid on r²SCAN, whose 31.1% of exact exchange is the inverse of r²SCAN's optical permittivity. Each relaxed cell was searched for lower electronic states, with an open shell's net spin held. A strained one starts from the unstrained structure and magnetic order, so another form may come lower under strain. Dipoles come from the stress less the perfect supercell's, averaged over the defect's own symmetry. Charged formation energies have Kumagai and Oba's correction, with r²SCAN's static permittivity and its slope in the strain. Their dipoles take the band edge's own slope, in place of the program's estimated offset.", "known_error": "Against measurements, and as a share of their mean size, HSE06 missed the volumes of 12 dopants in Si, Ge, GaAs and diamond by 20% on average, the pressure shifts of 16 levels in Si, Ge, GaAs and InP by 19%, and the traceless dipoles of 6 defects in Si and diamond by 26%, with every clear sign right. Most of those levels' shifts are largely the band's own. No other host was checked, and so no oxide or nitride.", "definitions": "Strain and stress are positive in tension. The conventional cell's a lies along x and its b in the plane of x and y, and tensors are listed as xx, yy, zz, yz, xz and xy. The elastic dipole is minus the formation energy's slope in the strain, with the atoms' chemical potentials fixed. The relaxation volume is that energy's slope in the pressure, where 1 Å³ is 6.24 meV/GPa. It's the crystal's change of volume at a fixed number of sites. An atom's listed neighbours are only its nearest, and may leave out bonds that are over about a tenth longer. A charged defect's values depend on where its electrons go, and have the Fermi level tied to the valence band's top unless they name the conduction band. Where a strain splits either edge, dipoles and slopes take its mean, while the series takes the highest valence state and the lowest conduction one. Under biaxial strain the crystal is a film on the named plane with a free face, and under uniaxial stress a bar along the named direction with free sides, both by linear elasticity. The values hold only for the printed form and its copies under the host's symmetry. Any form on an unlike site or along an unlike bond wasn't strained, though it can lie close in energy and have slopes of the other sign.", "notes": ["By the search it can also take the charge -2, at which it wasn't strained.", "All the methods share a supercell and k-point that needn't have the host's symmetry. Where an unpaired electron has nearly equal orbitals to choose from, that can pick one or turn the dipole.", "r²SCAN has no value for the charge +1, since its spin was shared out differently."], "host_crystal": {"space_group": "Cmc2_1", "a_b_c_Å": {"HSE06": [8.887, 5.506, 4.857], "DD-r²SCAN": [8.832, 5.474, 4.829], "r²SCAN": [8.885, 5.501, 4.856], "HSEsol": [8.856, 5.485, 4.836]}, "volume_per_atom_Å3": {"HSE06": 11.88, "DD-r²SCAN": 11.67, "r²SCAN": 11.87, "HSEsol": 11.75}, "bulk_modulus_GPa": {"HSE06": 143, "DD-r²SCAN": 147, "r²SCAN": 134, "HSEsol": 139}, "elastic_constants_in_HSE06_GPa": {"C11": 337, "C12": 91, "C13": 59, "C22": 260, "C23": 39, "C33": 337, "C44": 143, "C55": 64, "C66": 80}, "band_gap_eV": {"HSE06": 6.59, "DD-r²SCAN": 8.2, "r²SCAN": 5.63, "HSEsol": 6.57}, "gap_under_pressure_meV_per_GPa": {"HSE06": 57.8, "DD-r²SCAN": 63.2, "r²SCAN": 66.4, "HSEsol": 59.0}, "dipole_to_add_per_unit_charge_for_the_conduction_band_in_HSE06_eV": [11.1, 5.8, 9.1, 0.0, 0.0, 0.0]}, "states": [{"charge": 1, "net_spin_μB": 1, "structure_in_HSE06": {"point_group_within_0.04_Å": "1", "in_words": "One Al has 1 O at 1.67 Å, 2 N at 1.79 to 1.90 Å and 1 O at 1.85 Å, and lies on a site of Si, which in the perfect crystal has 4 neighbours at a mean 1.70 Å. One O has 2 Si at 1.73 Å and 1 Al at 1.85 Å, and lies on a site of N, which in the perfect crystal has 3 neighbours at a mean 1.72 Å. The largest moments, in μB, are 0.65 on N.", "nearest_atoms_Å": ["Al 0.24 0.14 -0.88", "O -0.25 -0.14 0.88", "O 1.88 0.38 -1.09", "Si 0.18 -1.67 1.58", "Si -1.16 1.16 1.58", "N -0.86 1.30 -1.68", "N -0.26 -1.52 -1.67"]}, "Bader_charges_and_volumes_in_HSE06": "Al +2.55 e and 3.6 Å³; O -1.72 e and 14.9 Å³; the perfect host's N -2.39 e and 17.4 Å³; the perfect host's O -1.69 e and 17.7 Å³; the perfect host's Si +3.24 e and 3.0 Å³", "elastic_dipole_eV": {"HSE06": [2.6, 0.0, 2.3, -1.1, 1.8, 0.3], "DD-r²SCAN": [1.9, -0.4, 1.9, -1.3, 2.0, 0.2], "HSEsol": [2.0, -0.8, 1.8, -1.1, 1.7, 0.4]}, "relaxation_volume_Å3": {"HSE06": 1.6, "DD-r²SCAN": 1.1, "HSEsol": 0.9}, "relaxation_volume_with_the_Fermi_level_at_the_conduction_band_Å3": {"HSE06": 10.9, "DD-r²SCAN": 11.2, "HSEsol": 10.3}, "slopes_of_the_formation_energy": {"meV_per_%_of_biaxial_strain": {"(0 0 1)": {"HSE06": -20, "DD-r²SCAN": -11, "HSEsol": -7}}, "meV_per_%_of_strain_under_uniaxial_stress": {"[1 0 0]": {"HSE06": -23, "DD-r²SCAN": -18, "HSEsol": -20}}}}, {"charge": 0, "net_spin_μB": 0, "structure_in_HSE06": {"point_group_within_0.1_Å": "1", "in_words": "One Al has 1 O at 1.69 Å, 2 N at 1.80 to 1.81 Å and 1 O at 1.89 Å, and lies on a site of Si, which in the perfect crystal has 4 neighbours at a mean 1.70 Å. One O has 2 Si at 1.72 to 1.73 Å and 1 Al at 1.89 Å, and lies on a site of N, which in the perfect crystal has 3 neighbours at a mean 1.72 Å.", "nearest_atoms_Å": ["Al 0.23 0.10 -0.91", "O -0.24 -0.10 0.91", "O 1.87 0.50 -1.03", "Si -1.13 1.19 1.60", "Si 0.18 -1.63 1.60", "N -0.85 1.35 -1.64", "N -0.17 -1.52 -1.62"]}, "Bader_charges_and_volumes_in_HSE06": "Al +2.54 e and 3.5 Å³; O -1.72 e and 14.9 Å³", "elastic_dipole_eV": {"HSE06": [4.8, 1.5, 2.7, -0.6, 0.7, 1.8], "DD-r²SCAN": [4.9, 1.4, 2.6, -0.6, 0.8, 1.9], "r²SCAN": [4.6, 1.3, 2.5, -0.6, 0.7, 1.9], "HSEsol": [4.6, 1.3, 2.5, -0.6, 0.7, 1.8]}, "relaxation_volume_Å3": {"HSE06": 3.1, "DD-r²SCAN": 2.9, "r²SCAN": 3.1, "HSEsol": 2.9}, "slopes_of_the_formation_energy": {"meV_per_%_of_biaxial_strain": {"(0 0 1)": {"HSE06": -56, "DD-r²SCAN": -56, "r²SCAN": -54, "HSEsol": -53}}, "meV_per_%_of_strain_under_uniaxial_stress": {"[1 0 0]": {"HSE06": -40, "DD-r²SCAN": -41, "r²SCAN": -39, "HSEsol": -38}}}}], "levels": [{"transition": "(+1/0)", "notes": ["In HSEsol it lies outside the gap."], "above_the_valence_band_eV": {"HSE06": 0.04, "DD-r²SCAN": 0.92, "HSEsol": 0.0}, "growth_of_its_distance_from_the_valence_band_meV_per_GPa": {"HSE06": 9, "DD-r²SCAN": 11, "HSEsol": 13}, "growth_of_its_distance_from_the_conduction_band_meV_per_GPa": {"HSE06": 49, "DD-r²SCAN": 52, "HSEsol": 46}}], "agreement_of_the_methods": "Each of the defect's volumes and slopes has 3 to 4 methods. Of the 9 that aren't close to zero, they agree on every sign, and their range is a median 10% of the largest size. They agree on the order of the charges' volumes.", "series_in_HSE06": {"hydrostatic_pressure": {"volume_change_%": [-1.5, 0.0, 1.5], "pressure_GPa": [2.08, 0.0, -2.21], "band_gap_eV": [6.716, 6.587, 6.467], "charge_+1": {"change_in_formation_energy_meV": [12, 0, -28], "the_same_at_the_conduction_band_meV": [140, 0, -148], "mean_distance_from_Al_to_its_2_nearest_O_Å": [1.755, 1.76, 1.765], "mean_distance_from_O_to_its_2_nearest_Si_Å": [1.727, 1.733, 1.741]}, "charge_0": {"change_in_formation_energy_meV": [38, 0, -45], "mean_distance_from_Al_to_its_2_nearest_O_Å": [1.783, 1.788, 1.795], "mean_distance_from_O_to_its_2_nearest_Si_Å": [1.717, 1.723, 1.73]}, "(+1/0)_above_the_valence_band_eV": [0.064, 0.037, 0.02]}, "biaxial_strain_on_(0 0 1)": {"strain_%": [-2.0, -1.0, 0.0, 1.0, 2.0], "stress_GPa": [-6.86, -3.59, 0.0, 3.87, 7.85], "volume_change_per_unit_strain": 1.71, "band_gap_eV": [6.892, 6.735, 6.587, 6.447, 6.306], "rise_of_the_valence_top_beyond_its_mean_slope_meV": [-27, -7, 0, -6, -22], "charge_+1": {"change_in_formation_energy_meV": [-35, -1, 0, -36, -103], "the_same_at_the_conduction_band_meV": [270, 147, 0, -176, -384], "mean_distance_from_Al_to_its_2_nearest_O_Å": [1.753, 1.756, 1.76, 1.765, 1.771], "mean_distance_from_O_to_its_2_nearest_Si_Å": [1.716, 1.724, 1.733, 1.745, 1.758]}, "charge_0": {"change_in_formation_energy_meV": [86, 49, 0, -64, -143], "mean_distance_from_Al_to_its_2_nearest_O_Å": [1.783, 1.785, 1.788, 1.793, 1.799], "mean_distance_from_O_to_its_2_nearest_Si_Å": [1.707, 1.714, 1.723, 1.734, 1.747]}, "(+1/0)_above_the_valence_band_eV": [0.158, 0.087, 0.037, 0.009, -0.003], "notes": ["At +2%, (+1/0) lies in the valence band, so the charge +1 isn't stable in the gap there, though the supercell holds it."]}, "uniaxial_stress_along_[1 0 0]": {"strain_%": [-1.0, 0.0, 1.0], "stress_GPa": [-2.97, 0.0, 3.0], "volume_change_per_unit_strain": 0.53, "band_gap_eV": [6.659, 6.587, 6.501], "charge_+1": {"change_in_formation_energy_meV": [19, 0, -27], "the_same_at_the_conduction_band_meV": [91, 0, -113], "mean_distance_from_Al_to_its_2_nearest_O_Å": [1.757, 1.76, 1.763], "mean_distance_from_O_to_its_2_nearest_Si_Å": [1.732, 1.733, 1.735]}, "charge_0": {"change_in_formation_energy_meV": [38, 0, -42], "mean_distance_from_Al_to_its_2_nearest_O_Å": [1.785, 1.788, 1.792], "mean_distance_from_O_to_its_2_nearest_Si_Å": [1.722, 1.723, 1.725]}, "(+1/0)_above_the_valence_band_eV": [0.056, 0.037, 0.022]}}, "run_times": ["HSE06 relaxation and search for lower states of the perfect supercell, in the DFT code (160 atoms): 24 s on one H200.", "HSE06 relaxation and search for lower states, in the DFT code, 2 runs (160 atoms): 25 to 29 s each on one H100.", "HSE06 relaxations and searches for lower states under strain of the perfect supercell, in the DFT code, 3 runs (160 atoms): 44 to 80 s each on one H200.", "HSE06 relaxations and searches for lower states under strain, in the DFT code, 2 runs (160 atoms): 152 to 170 s each on one H100.", "DD-r²SCAN relaxation and search for lower states of the perfect supercell, in the DFT code (160 atoms): 47 s on one H200.", "DD-r²SCAN relaxation and search for lower states, in the DFT code, 2 runs (160 atoms): 34 to 41 s each on one H100.", "r²SCAN relaxation and search for lower states of the perfect supercell, in the DFT code (160 atoms): 101 s on 8 vCPUs (AMD EPYC).", "r²SCAN relaxation and search for lower states, in the DFT code, 2 runs (160 atoms): 177 to 317 s each on 8 vCPUs (AMD EPYC 9755).", "HSEsol relaxation and search for lower states of the perfect supercell, in the DFT code (160 atoms): 34 s on one H200.", "HSEsol relaxation and search for lower states, in the DFT code, 2 runs (160 atoms): 36 to 42 s each on one H100."]}